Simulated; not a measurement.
{"material": "amorphous Si₆₇La₃₃ oxynitride with 20% N", "family": "silicate, aluminate and oxynitride glasses", "design": {"Al": 0, "Mg": 0, "Sr": 0, "La": 33, "Y": 0, "Sc": 0, "Ta": 0, "Ti": 0, "nitrogen": 20}, "nominal_atomic_percent": {"Si": 25.11, "La": 12.37, "O": 50.02, "N": 12.5}, "method": "One small cell of this glass, which a learned potential quenched from the melt. r²SCAN in the DFT code relaxed the atoms without spin, in a cell whose volume the potential had set, and HSE06 was run on the result. A gap lies between a cell's highest filled and lowest empty levels at Γ, so tail and defect states count. The formation energy is from the elements' crystals and O₂ and N₂ molecules, with no correction. The quench is many orders of magnitude faster than any real melt's, and the glass has no hydrogen or pores, so a deposited film may be denser or lighter. This composition may crystallise, unmix or lose nitrogen when it is really melted.", "check_against_measurements": "None of these values has been checked against measurements.", "atoms_in_the_cell": {"La": 10, "N": 10, "O": 40, "Si": 20}, "shows_crystalline_order": false, "formation_energy_ev_per_atom": -2.785, "r2scan_gap_ev": 3.266, "hse06_gap_ev": 4.539, "relaxation": {"converged": true, "steps": 11, "energy_change_ev": -0.159, "largest_force_left_ev_per_angstrom": 0.053}, "structure_from_the_learned_potential": {"cubic_cell_side_angstrom": 10.419, "positions_angstrom": {"La": [[1.579, 7.771, 6.667], [8.043, 8.411, 4.937], [0.532, 7.757, 2.567], [1.116, 4.855, 9.792], [7.265, 3.471, 4.415], [4.632, 10.052, 3.634], [4.554, 5.676, 6.387], [8.38, 10.313, 1.492], [0.62, 1.246, 4.008], [3.161, 2.128, 7.67]], "N": [[4.884, 9.25, 9.921], [7.509, 2.322, 0.852], [1.577, 5.554, 2.698], [7.3, 2.505, 8.56], [0.84, 0.689, 1.146], [7.469, 7.88, 9.977], [9.833, 1.07, 9.096], [0.731, 2.099, 6.699], [0.311, 4.962, 7.491], [0.43, 3.973, 4.741]], "O": [[2.739, 7.62, 8.64], [3.258, 4.689, 0.746], [6.613, 6.01, 1.789], [8.72, 0.589, 6.992], [9.855, 8.615, 0.597], [3.91, 3.373, 5.821], [8.774, 3.418, 6.424], [4.495, 6.668, 10.174], [9.452, 9.715, 3.593], [10.127, 3.108, 0.622], [5.741, 4.2, 10.094], [3.57, 0.503, 1.276], [5.16, 1.655, 10.033], [7.221, 10.368, 9.198], [6.393, 4.203, 6.616], [9.995, 7.001, 8.888], [4.286, 0.215, 7.253], [8.667, 7.023, 3.036], [1.668, 2.547, 9.556], [0.755, 9.891, 6.975], [9.213, 6.102, 0.65], [0.462, 6.89, 4.713], [6.081, 9.822, 5.474], [3.602, 4.641, 8.592], [9.057, 2.008, 2.906], [8.513, 4.409, 2.407], [2.549, 5.767, 5.379], [8.836, 6.955, 6.534], [2.971, 1.445, 4.251], [2.5, 8.657, 0.598], [3.685, 3.787, 3.145], [2.092, 9.599, 2.969], [8.178, 5.115, 8.386], [6.018, 10.417, 1.657], [5.478, 2.092, 4.061], [6.045, 5.547, 4.331], [3.957, 8.297, 5.969], [4.16, 6.348, 2.619], [6.019, 8.059, 3.448], [6.001, 8.464, 7.666]], "Si": [[0.465, 1.738, 10.309], [8.193, 1.048, 8.5], [9.381, 6.002, 7.685], [1.227, 5.42, 4.412], [3.981, 2.715, 4.338], [5.713, 6.531, 3.062], [10.36, 0.786, 7.406], [3.138, 5.1, 2.369], [4.963, 0.253, 0.448], [5.033, 9.348, 6.641], [9.033, 7.519, 10.15], [0.076, 3.66, 6.347], [7.624, 3.827, 7.562], [6.444, 8.876, 9.208], [3.628, 8.062, 9.909], [2.157, 10.107, 1.402], [6.447, 2.714, 10.068], [8.799, 2.988, 1.621], [4.372, 5.056, 9.972], [8.215, 5.953, 1.946]]}}, "structure_relaxed_by_dft": {"cubic_cell_side_angstrom": 10.419, "positions_angstrom": {"La": [[1.569, 7.809, 6.638], [8.053, 8.391, 4.986], [0.539, 7.782, 2.589], [1.114, 4.809, 9.836], [7.271, 3.569, 4.467], [4.637, 10.079, 3.621], [4.523, 5.732, 6.41], [8.393, 10.26, 1.529], [0.659, 1.234, 4.045], [3.188, 2.129, 7.655]], "N": [[4.894, 9.268, 9.9], [7.486, 2.343, 0.877], [1.596, 5.538, 2.712], [7.286, 2.527, 8.567], [0.833, 0.619, 1.054], [7.455, 7.876, 9.928], [9.805, 1.049, 9.026], [0.739, 2.083, 6.66], [0.327, 4.926, 7.532], [0.416, 3.985, 4.761]], "O": [[2.82, 7.687, 8.565], [3.291, 4.672, 0.799], [6.623, 5.94, 1.856], [8.654, 0.653, 6.919], [9.795, 8.563, 0.656], [3.919, 3.397, 5.862], [8.777, 3.435, 6.452], [4.477, 6.666, 10.181], [9.458, 9.655, 3.597], [10.115, 3.044, 0.595], [5.739, 4.223, 10.074], [3.573, 0.491, 1.238], [5.163, 1.665, 10.028], [7.181, 10.36, 9.1], [6.402, 4.249, 6.634], [10.033, 6.969, 8.958], [4.181, 0.155, 7.24], [8.685, 6.947, 3.104], [1.64, 2.516, 9.507], [0.587, 9.88, 6.752], [9.163, 6.064, 0.668], [0.49, 6.904, 4.714], [6.057, 9.827, 5.48], [3.546, 4.641, 8.647], [9.115, 1.943, 2.876], [8.578, 4.363, 2.442], [2.548, 5.748, 5.392], [8.933, 6.995, 6.592], [3.008, 1.481, 4.27], [2.514, 8.625, 0.587], [3.758, 3.853, 3.227], [2.099, 9.636, 2.948], [8.192, 5.137, 8.392], [6.024, 0.027, 1.652], [5.517, 2.136, 4.12], [6.046, 5.673, 4.411], [3.941, 8.299, 5.869], [4.177, 6.394, 2.647], [6.08, 8.117, 3.382], [5.932, 8.409, 7.63]], "Si": [[0.443, 1.693, 10.254], [8.152, 1.055, 8.448], [9.427, 6.006, 7.733], [1.227, 5.419, 4.411], [4.018, 2.742, 4.382], [5.731, 6.58, 3.08], [10.301, 0.79, 7.326], [3.17, 5.122, 2.41], [4.981, 0.262, 0.442], [4.983, 9.33, 6.608], [9.005, 7.481, 10.174], [0.082, 3.655, 6.366], [7.628, 3.854, 7.58], [6.427, 8.862, 9.149], [3.647, 8.075, 9.886], [2.167, 10.094, 1.366], [6.438, 2.73, 10.079], [8.809, 2.948, 1.632], [4.35, 5.055, 10.002], [8.23, 5.9, 1.998]]}}, "run_times": ["a learned potential's quench at 7 K/ps in LAMMPS, 4 melts to a run, 4 runs (398 to 400 atoms): 3,333 to 3,548 s each on 4 vCPUs (AMD EPYC).", "a learned potential's quench of 6 small cells in LAMMPS (80 atoms): 241 s on 4 vCPUs (AMD EPYC).", "r²SCAN relaxation, 6 runs (80 atoms): 29 to 92 s each on 16 vCPUs (AMD EPYC, Intel Xeon).", "r²SCAN single point, 6 runs (80 atoms): 7 to 10 s each on 16 vCPUs (AMD EPYC).", "HSE06 single point, 6 runs (80 atoms): 14 to 22 s each on 16 vCPUs (AMD EPYC)."]}